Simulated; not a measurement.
{"material": "P-4m2 CdZnTe₂(100) [zincblende (110)] on Fm-3m K₂Pt(110)", "family": "junctions of semiconductors and insulators", "design": {"substrate": "K2Pt", "film": "CdZnTe2", "fit": 1}, "method": "One abrupt interface between two stoichiometric slabs in vacuum, at 0 K, with the film strained to the substrate. Indices are on the axes of each space group's standard setting. Each crystal was relaxed beforehand in r²SCAN+rVV10 in VASP. The learned potential PET-MAD ranked its faces and endings, and with D3 chose the arrangement, and but for magnetic metals and some other magnets set the film's thinning and inner displacements and each slab's far face, which DFT holds as they are. r²SCAN+rVV10 in our DFT code (PAW, 480 eV, dipole correction) relaxed up to 6 Å on each side of the interface, and the same atoms of each slab alone, for up to three pairs of endings. The values are those of the pair with the highest work of separation less the cost of its two cuts, which is the potential's less what the bare slabs gain in DFT. Band edges are those of the unstrained bulk crystals in HSE06, plus any spin–orbit shift from r²SCAN in VASP, lined up by the atoms' potentials in each slab's middle, and followed to the interface along any field there.", "check_against_measurements": {"summary": "The valence offsets were compared with published measurements on 103 pairs, whatever face was measured, and the conduction offsets on 40, many of them derived from measured gaps. They were 0.91 and 0.93 eV off (root mean square). Half of the valence offsets were within 0.38 eV, but 19 missed by over 1 eV, and the worst by 3.9 eV. Sorted afterwards, those with a face that is said to be made neutral by a partly filled plane, or with a warning of a field, did no better than predicting no change, and those with a gap of over 6 eV were about 1.2 eV off. The work and the dipole are unchecked. About a fifth of the library was added after this comparison: most of its magnets, ordered alloys and semimetals, every crystal of over 24 atoms, and those with Pr, Nd or a noble gas.", "properties": {"valence offset": {"bar": "missed, with a mean error in a change of 0.92 eV, against a bar of 0.35 and 1.76 for predicting no change", "least_change_taken_as_resolved": "0.95 eV"}, "conduction offset": {"bar": "missed, with a mean error in a change of 0.70 eV, against a bar of 0.35 and 1.42 for predicting no change", "least_change_taken_as_resolved": "0.95 eV"}}}, "known_limit": "Our DFT code often warns that a k-mesh, which is shifted off Γ, lacks the crystal's symmetry. For 107 bulk crystals with that warning, the HSE06 gaps were within 0.1 eV of VASP's. Its effect on the slabs is untested.", "warnings": ["Under this face, CdZnTe₂'s ordered cell has planes with unlike shares of Cd and Zn, where a random alloy's are alike. So its bare levels and the values belong to this ordering and ending, and needn't be the alloy's.", "CdZnTe₂ is a small ordered cell, which stands for a crystal whose mixed atoms are usually disordered. Its gap and band edges may differ from a random one's by a few tenths of an eV.", "Nothing tests how far the two crystals would react in time, or whether this interface could be grown. Other faces, endings or oxygen contents can give very different values."], "caution": "Some of these results are doubtful; see the notes after them.", "substrate": {"formula": "K2Pt", "space_group": "Fm-3m", "lattice_lengths_A": [7.495, 7.495, 7.495], "face": "(110)", "cells_in_the_ending": 1, "outer_planes_before_relaxing": "K₂Pt, K₂Pt at 2.6 Å", "on_the_relaxed_bare_face": "each element's outermost atom lies at a depth of 0.0 Å for K and 0.2 Å for Pt", "hse06_gap_eV": 1.82, "r2scan_rvv10_gap_without_spin_orbit_coupling_eV": 1.55, "spin_orbit_coupling_included": true, "bare_ionisation_energy_eV": 3.59, "bare_electron_affinity_eV": 1.77}, "film": {"formula": "CdZnTe2", "space_group": "P-4m2", "lattice_lengths_A": [4.431, 4.431, 6.381], "face": "(100)", "cells_in_the_ending": 1, "outer_planes_before_relaxing": "ZnTe, CdTe at 2.2 Å", "on_the_relaxed_bare_face": "each element's outermost atom lies at a depth of 0.0 Å for Te, 0.9 Å for Zn and 2.4 Å for Cd", "note": "The lattice lengths are the unstrained crystal's, and the bare levels the strained film's.", "hse06_gap_eV": 1.53, "r2scan_rvv10_gap_without_spin_orbit_coupling_eV": 1.36, "spin_orbit_coupling_included": true, "bare_ionisation_energy_eV": 5.38, "bare_electron_affinity_eV": 3.85}, "fit": "3 cells of CdZnTe₂(100) on 2 of K₂Pt(110), with [011] along [001], in 79.4 Å² and 114 atoms; the film is strained by −2.3% and −4.1% in the plane and +3.2% along its normal", "values": {"valence_offset_eV": 0.42, "conduction_offset_eV": 0.13, "work_of_separation_J_per_m2": 0.83, "shortest_distance_across_A": 2.45, "interface_dipole_eV": 2.21, "alignment": "between types I and II, as the two conduction edges are nearly level"}, "standard_errors": {}, "definitions": {"valence_offset_eV": "The film's valence edge less the substrate's.", "conduction_offset_eV": "The film's conduction edge less the substrate's.", "work_of_separation_J_per_m2": "The energy to part the interface into two relaxed slabs, with the film still strained.", "shortest_distance_across_A": "The shortest distance between an atom of the substrate and one of the film.", "interface_dipole_eV": "How far joining raises the film's levels against the substrate's, from where a common vacuum level puts them."}, "search": ["the learned potential PET-MAD, with D3's dispersion, relaxed 32 placings of 2 pairs of endings, and has a work of separation of 0.88 J/m² for this one", "K₂Pt ends, before relaxing and in one cell of its face, in K₂Pt, K₂Pt at 2.6 Å", "CdZnTe₂ ends, before relaxing and in one cell of its face, in ZnTe, CdTe at 2.2 Å", "CdZnTe₂'s indices are on its ordered cell's axes, and its (100) is the (110) face of its parent zincblende"], "other_endings": ["in the same DFT with CdZnTe₂ ending in CdTe, ZnTe at 2.2 Å, which ranks 0.09 J/m² behind: valence offset +0.35 eV, conduction offset +0.06 eV, dipole +2.04 eV and work of separation 0.74 J/m², with a bare ionisation energy of 5.28 eV for CdZnTe₂ and Cd–Pt nearest across (its joined cell's furthest atom, of K, moved 1.71 Å; less sure, for a rearranged joined cell)"], "bonding": "shortest distance across 2.45 Å (Zn–Pt, the film's atom first); contacts within 1.17 times their covalent radii and 0.7 Å of both atoms' shortest: Zn–Pt 3.8 per nm² at 2.45–2.59 Å, Te–Pt 1.3 per nm² at 2.72 Å, Cd–Pt 1.3 per nm² at 2.74 Å, Te–K 8.8 per nm² at 3.18–3.67 Å, Cd–K 1.3 per nm² at 3.97 Å", "structure": {"cell_A": [[0.0, 7.495, 0.0], [-10.6, 0.0, 0.0], [0.0, 0.0, 57.6]], "symbols": "K K Pt K K Pt K K Pt K K Pt K K Pt K K Pt K K Pt K K Pt K K Pt K K Pt K K Pt K K Pt K K Pt K K Pt K K Pt K K Pt K K Pt K K Pt Cd Te Zn Te Cd Te Zn Te Cd Te Zn Te Cd Te Zn Te Cd Te Zn Te Cd Te Zn Te Cd Te Zn Te Cd Te Zn Te Cd Te Zn Te Cd Te Zn Te Cd Te Zn Te Cd Te Zn Te Cd Te Zn Te Cd Te Zn Te Cd Te Zn Te", "substrate_atoms": 54, "positions_from_the_learned_potential_A": [[-2.65, 1.77, 6.99], [-2.65, 5.72, 7.0], [-5.31, 7.49, 7.15], [-5.3, 5.61, 9.68], [-5.3, 1.88, 9.67], [-2.66, 3.75, 9.57], [-2.65, 1.87, 12.29], [-2.65, 5.62, 12.29], [-5.3, 0.0, 12.29], [-5.3, 5.62, 14.94], [-5.3, 1.87, 14.94], [-2.65, 3.75, 14.94], [-2.65, 1.87, 17.59], [-2.65, 5.62, 17.59], [-5.3, 0.0, 17.59], [-5.3, 5.62, 20.24], [-5.3, 1.87, 20.24], [-2.65, 3.75, 20.24], [-2.65, 1.87, 22.89], [-2.65, 5.62, 22.89], [-5.3, 0.0, 22.89], [-5.49, 5.69, 25.67], [-5.16, 2.13, 25.26], [-2.66, 3.94, 25.48], [-2.84, 2.19, 28.53], [-2.69, 6.64, 27.2], [-5.47, 0.5, 27.95], [-7.95, 1.77, 6.99], [-7.95, 5.72, 7.0], [-0.01, 7.49, 7.15], [-10.6, 5.61, 9.68], [-0.0, 1.88, 9.67], [-7.96, 3.75, 9.57], [-7.95, 1.87, 12.29], [-7.95, 5.62, 12.29], [0.0, 0.0, 12.29], [0.0, 5.62, 14.94], [0.0, 1.87, 14.94], [-7.95, 3.75, 14.94], [-7.95, 1.87, 17.59], [-7.95, 5.62, 17.59], [0.0, 0.0, 17.59], [0.0, 5.62, 20.24], [0.0, 1.87, 20.24], [-7.95, 3.75, 20.24], [-7.95, 1.87, 22.89], [-7.95, 5.62, 22.89], [0.0, 0.0, 22.89], [-10.37, 5.44, 26.07], [-0.22, 2.12, 25.34], [-7.92, 3.68, 25.45], [-8.32, 0.81, 26.92], [-6.74, 3.68, 28.72], [-0.22, 0.51, 29.16], [-1.39, 0.37, 49.87], [-0.48, 5.4, 50.61], [-1.08, 4.55, 48.21], [-0.18, 2.08, 48.12], [-1.11, 0.76, 45.87], [-0.34, 5.59, 45.87], [-1.12, 4.5, 43.58], [-0.19, 2.05, 43.58], [-1.11, 0.76, 41.29], [-0.34, 5.59, 41.29], [-1.12, 4.5, 39.0], [-0.19, 2.05, 39.01], [-1.11, 0.76, 36.72], [-0.34, 5.59, 36.72], [-1.18, 4.35, 34.56], [-0.24, 1.92, 34.31], [-0.97, 0.67, 31.79], [-0.41, 5.47, 32.35], [-0.73, 5.63, 29.69], [-10.21, 3.15, 28.69], [-4.92, 2.87, 49.87], [-4.02, 0.41, 50.61], [-4.62, 7.04, 48.21], [-3.71, 4.58, 48.12], [-4.65, 3.26, 45.87], [-3.88, 0.59, 45.87], [-4.65, 6.99, 43.58], [-3.73, 4.55, 43.58], [-4.65, 3.26, 41.29], [-3.88, 0.59, 41.29], [-4.65, 6.99, 39.0], [-3.73, 4.55, 39.01], [-4.65, 3.26, 36.72], [-3.88, 0.59, 36.72], [-4.61, 7.08, 34.41], [-3.79, 4.6, 34.44], [-4.62, 3.49, 32.03], [-3.77, 0.84, 32.2], [-4.95, 7.15, 30.22], [-3.67, 4.94, 29.83], [-8.46, 5.37, 49.87], [-7.55, 2.91, 50.61], [-8.15, 2.05, 48.21], [-7.25, 7.08, 48.12], [-8.18, 5.76, 45.87], [-7.41, 3.09, 45.87], [-8.18, 2.0, 43.58], [-7.26, 7.05, 43.58], [-8.18, 5.76, 41.29], [-7.41, 3.09, 41.29], [-8.18, 2.0, 39.0], [-7.26, 7.05, 39.01], [-8.18, 5.76, 36.72], [-7.41, 3.09, 36.72], [-8.23, 1.96, 34.5], [-7.22, 7.04, 34.43], [-8.28, 5.71, 32.22], [-7.45, 3.02, 32.19], [-8.92, 1.62, 30.49], [-7.53, 6.95, 29.79]], "relaxed_positions_A": [[-2.65, 1.77, 6.99], [-2.65, 5.72, 7.0], [-5.31, 7.49, 7.15], [-5.3, 5.61, 9.68], [-5.3, 1.88, 9.67], [-2.66, 3.75, 9.57], [-2.65, 1.87, 12.29], [-2.65, 5.62, 12.29], [-5.3, 0.0, 12.29], [-5.3, 5.62, 14.94], [-5.3, 1.87, 14.94], [-2.65, 3.75, 14.94], [-2.65, 1.87, 17.59], [-2.65, 5.62, 17.59], [-5.3, 0.0, 17.59], [-5.3, 5.62, 20.24], [-5.3, 1.87, 20.24], [-2.65, 3.75, 20.24], [-2.65, 1.87, 22.89], [-2.65, 5.62, 22.89], [-5.3, 0.0, 22.89], [-5.46, 5.7, 25.59], [-5.13, 2.18, 25.19], [-2.62, 3.96, 25.48], [-2.85, 2.22, 28.46], [-2.68, 6.61, 27.2], [-5.38, 0.57, 27.83], [-7.95, 1.77, 6.99], [-7.95, 5.72, 7.0], [-0.01, 7.49, 7.15], [-10.6, 5.61, 9.68], [-0.0, 1.88, 9.67], [-7.96, 3.75, 9.57], [-7.95, 1.87, 12.29], [-7.95, 5.62, 12.29], [0.0, 0.0, 12.29], [0.0, 5.62, 14.94], [0.0, 1.87, 14.94], [-7.95, 3.75, 14.94], [-7.95, 1.87, 17.59], [-7.95, 5.62, 17.59], [0.0, 0.0, 17.59], [0.0, 5.62, 20.24], [0.0, 1.87, 20.24], [-7.95, 3.75, 20.24], [-7.95, 1.87, 22.89], [-7.95, 5.62, 22.89], [0.0, 0.0, 22.89], [-10.34, 5.43, 26.13], [-0.19, 2.16, 25.3], [-7.9, 3.68, 25.47], [-8.26, 0.82, 26.9], [-6.72, 3.7, 28.68], [-0.21, 0.45, 29.21], [-1.42, 0.38, 49.89], [-0.51, 5.41, 50.63], [-1.11, 4.56, 48.23], [-0.21, 2.09, 48.14], [-1.14, 0.77, 45.89], [-0.37, 5.6, 45.89], [-1.14, 4.51, 43.6], [-0.22, 2.06, 43.6], [-1.14, 0.77, 41.31], [-0.37, 5.6, 41.31], [-1.14, 4.51, 39.03], [-0.22, 2.06, 39.03], [-1.14, 0.77, 36.74], [-0.37, 5.6, 36.74], [-1.21, 4.36, 34.59], [-0.27, 1.93, 34.31], [-1.06, 0.65, 31.8], [-0.43, 5.48, 32.38], [-0.78, 5.59, 29.73], [-10.26, 3.08, 28.8], [-4.95, 2.88, 49.89], [-4.04, 0.42, 50.63], [-4.64, 7.05, 48.23], [-3.74, 4.59, 48.14], [-4.67, 3.27, 45.89], [-3.9, 0.6, 45.89], [-4.68, 7.0, 43.6], [-3.75, 4.56, 43.6], [-4.67, 3.27, 41.31], [-3.9, 0.6, 41.31], [-4.68, 7.0, 39.03], [-3.75, 4.56, 39.03], [-4.67, 3.27, 36.74], [-3.9, 0.6, 36.74], [-4.62, 7.1, 34.41], [-3.81, 4.61, 34.46], [-4.62, 3.5, 32.05], [-3.84, 0.82, 32.16], [-4.99, 7.19, 30.09], [-3.68, 4.94, 29.86], [-8.48, 5.38, 49.89], [-7.58, 2.92, 50.63], [-8.18, 2.06, 48.23], [-7.27, 7.09, 48.14], [-8.2, 5.77, 45.89], [-7.44, 3.1, 45.89], [-8.21, 2.01, 43.6], [-7.29, 7.06, 43.6], [-8.2, 5.77, 41.31], [-7.44, 3.1, 41.31], [-8.21, 2.01, 39.03], [-7.29, 7.06, 39.03], [-8.2, 5.77, 36.74], [-7.44, 3.1, 36.74], [-8.26, 1.97, 34.52], [-7.24, 7.04, 34.45], [-8.29, 5.69, 32.26], [-7.45, 3.01, 32.21], [-8.85, 1.58, 30.49], [-7.6, 6.9, 29.82]], "largest_force_eV_per_A": 0.047}, "notes_on_the_results": {"warnings": ["The joined cell has rearranged, moving an atom of K in K₂Pt by 2.3 Å and an atom of Te in CdZnTe₂ by 1.6 Å, and another search could end elsewhere."]}, "run_times": ["structure search with the learned potential PET-MAD and D3 (114 atoms): 263 s on 16 vCPUs (AMD EPYC).", "r²SCAN+rVV10 potentials and edges of a bulk crystal in our DFT code, 2 runs (3 to 4 atoms): 5 to 7 s each on 16 vCPUs (AMD EPYC).", "HSE06 band edges of a bulk crystal in our DFT code, 2 runs (3 to 4 atoms): 7 to 8 s each on 16 vCPUs (AMD EPYC).", "r²SCAN+rVV10 relaxation of a slab in our DFT code, 5 runs (54 to 114 atoms): 22 to 492 s each on 16 vCPUs (AMD EPYC, Intel Xeon).", "r²SCAN+rVV10 single point of a slab in our DFT code, 5 runs (54 to 114 atoms): 31 to 318 s each on 16 vCPUs (AMD EPYC, Intel Xeon)."]}